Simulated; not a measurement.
{"formula": "Ca3Ni6GaB2", "space_group": "R-3m", "property": "plasma frequency and Fermi velocity", "method": {"name": "r²SCAN", "program": "The DFT code and BoltzTraP2 26.3.1", "known_error": "In our tests on 28 metals, its plasma frequencies missed the measured ones by 13% in the median and were mostly too high, most of all in the magnets Fe and FeSn, at 1.7 and 2.6 times the measured."}, "notes": ["BoltzTraP2 interpolated the bands from 1030 irreducible k-points. The sums over the Fermi surface are at 300 K, without spin–orbit coupling. The plasma frequency is Drude's, unscreened. All electrons are taken to have one mean free path λ, which isn't calculated. Correlations that make electrons heavier are left out."], "structure": {"cell": {"a": 5.208, "c": 20.917}, "sites": [["Ca", "3a", 0, 0, 0], ["Ca", "6c", 0, 0, 0.144], ["Ni", "18h", 0.1642, 0.8358, 0.3974], ["Ga", "3b", 0, 0, 0.5], ["B", "6c", 0, 0, 0.3306]], "relaxed_in": "r²SCAN", "starting_structure": "a guess, made by putting other elements into another crystal's structure, and relaxing or resizing it with learned potentials"}, "values": {"plasma_frequency_eV": 3.38, "rms_fermi_velocity_1e5_m_per_s": 3.48, "resistivity_times_mean_free_path_1e-16_ohm_m2": 16.5, "lowest_plasma_frequency_eV": 2.74, "highest_plasma_frequency_eV": 4.38, "resistivity_times_mean_free_path_along_best_axis_1e-16_ohm_m2": 11.1, "resistivity_times_mean_free_path_along_worst_axis_1e-16_ohm_m2": 21.8}, "ground_state": {"method": "r²SCAN", "program": "dft", "energy_above_hull_meV_per_atom": 0, "magnetic_order": "none"}, "notes_on_the_results": {"notes": ["The plasma frequency is 2.74 eV in the ab plane and 4.38 along c, with a root mean square of 3.38. On their own k-mesh, these sums have 0.49 states per eV and atom at the Fermi level.", "The resistivity times λ is 21.8 × 10⁻¹⁶ Ω m² in the ab plane and 11.1 along c, with a harmonic mean of 16.5."]}, "run_times": {"this_property": ["r²SCAN single point with band energies (12 atoms, 320 k-points, bands at 58 k-points): 24 s on 4 vCPUs (AMD EPYC).", "r²SCAN single point with band energies, 6 runs (12 atoms, 320 k-points): from 12 s (bands at 144 k-points) to 29 s (bands at 1,030 k-points) on 16 vCPUs (AMD EPYC), summing to 2.2 min.", "BoltzTraP2, band interpolation and Boltzmann transport, 4 runs (12 atoms): from 4 s (6 bands, 58 irreducible k-points) to 11 s (7 bands, 1,030 irreducible k-points) on 4 vCPUs (AMD EPYC), summing to 24 s.", "Together these used 39 vCPU-minutes."]}}